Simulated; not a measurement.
{"formula": "Ba8Y3Pt4O18", "space_group": "Pm-3m", "property": "orbital make-up of the electronic states", "method": {"name": "r²SCAN, with Löwdin's projections of the states", "program": "our DFT code", "known_error": "In our tests on 61 crystals, our DFT code and VASP agreed within 0.05 eV on a centre and 1 point on a share nine times in ten, but another choice of orbitals often changes a share by 10 to 60% of itself, and typically moves a centre by 0.1 eV, or by 0.3 for an early metal's d and 0.7 for a metal's p."}, "notes": ["Our DFT code projects the states on free atoms' orbitals, made orthogonal by Löwdin's method, and our own script averages over energy, so counts and shares are approximate.", "A shell's centre is the mean energy of the middle 80% of its filled states, over all its element's atoms, and its marks are the means around their 10% and 90% points. Its count includes its share of the bonds, so a formally empty shell has one too.", "What a shell has below the lowest energy that is counted, as in the 2s bands of N, O and F, is left out, so its count can be short.", "Energies are from the Fermi level, and states are counted down to −12 eV, or −17 for Ba 5p. A shell may have gaps between its marks, so its centre is a mean and needn't be a level. Weight in a distant band can pull a mark far out, and the centre too.", "Densities of states are of both spins, and are converged to about 5%, except beside narrow peaks and in dips. Those at the Fermi level are averaged over about 0.1 eV, so beside a steep edge they take in its tail.", "The rest of the states lies in shells that aren't named, such as most elements' outer s, or in no orbital, as between the atoms. Most metals' empty p shells aren't projected on, so their neighbours' counts and shares take in part of that weight.", "The empty d shell of Ba is projected on for the shares, and not for the counts.", "The d shells of Ba and Y are wide enough to take in part of the neighbours' states, so their weight in the filled states and at the Fermi level can be too high.", "These states are calculated without spin–orbit coupling, which would split Ba 5p and Pt 5d.", "The remaining notes are on the crystal's structure and ground state.", "Without a U, r²SCAN can turn an insulating oxide or halide with moments into a metal.", "r²SCAN can give a metal moments that are too large, or that the real one lacks, and can choose the wrong order."], "structure": {"cell": {"a": 8.391}, "sites": [["Ba", "8g", 0.2629, 0.2629, 0.2629], ["Y", "3c", 0, 0.5, 0.5], ["Pt", "1b", 0.5, 0.5, 0.5], ["Pt", "3d", 0.5, 0, 0], ["O", "6f", 0.262, 0.5, 0.5], ["O", "12h", 0.2378, 0.5, 0]], "relaxed_in": "r²SCAN", "starting_structure": "a guess, made by putting other elements into another crystal's structure, and relaxing or resizing it with learned potentials"}, "values": {"filled_shells": {"Ba 5p": {"electrons_per_atom": 5.9, "centre_eV": -12.55, "lower_mark_eV": -12.9, "upper_mark_eV": -12.1}, "Y 4d": {"electrons_per_atom": 1.4, "centre_eV": -3.62, "lower_mark_eV": -6.0, "upper_mark_eV": -1.2}, "Pt 5d": {"electrons_per_atom": 8.0, "centre_eV": -3.19, "lower_mark_eV": -6.0, "upper_mark_eV": -0.3}, "O 2p": {"electrons_per_atom": 5.1, "centre_eV": -3.26, "lower_mark_eV": -5.7, "upper_mark_eV": -1.2}}, "states_at_the_fermi_level_per_eV_per_atom": 0.41, "mean_states_per_eV_per_atom_in_ranges_from_the_fermi_level": {"−1.5 to 0 eV": 0.46, "−0.3 to 0 eV": 0.57, "0 to 0.3 eV": 0.1, "0 to 1.5 eV": 0.06}, "shares_at_the_fermi_level_percent": {"Pt 5d": 50, "O 2p": 43, "Ba 5d": 3, "Y 4d": 2, "the rest": 2}, "states_at_the_fermi_level_per_eV_per_atom_of_its_element": {"Ba 5d": 0.055, "Y 4d": 0.079, "Pt 5d": 1.71, "O 2p": 0.32}}, "ground_state": {"method": "r²SCAN", "program": "our DFT code", "energy_above_hull_meV_per_atom": 1, "magnetic_order": "ferromagnetic", "kind_of_order_is_decided_in_this_method": false}, "notes_on_the_results": {"notes": ["Within 1.5 eV of the Fermi level the density of states, per eV and atom and averaged over about 0.1 eV, is highest (0.86) at −0.35 eV. It stays above half of that from −0.62 to −0.03 eV. Unaveraged, it is under 0.002, as in a gap or a very light band, from about +0.07 to +0.67 eV.", "The remaining notes are on the crystal's structure and ground state.", "The ground state's Fermi level lies less than 0.1 eV below a gap of about 0.6 eV, with 1 hole between them for every 33 atoms.", "Spin–orbit coupling takes the ground state's density of states at the Fermi level from 0.41 to 0.56 per eV per atom."]}, "run_times": {"this_property": ["Our DFT code, r²SCAN single point with density of states, 2 runs (33 atoms, 5×5×5 k-mesh, 8×8×8 k-mesh for the density of states, spin-polarised): 1.7 to 2.3 min each on 16 vCPUs.", "Of these, the runs added for the analysis of the shells (methods run: r²SCAN) used 27 vCPU-minutes.", "Of these, the runs added for the analysis of the Fermi level (methods run: r²SCAN) used 37 vCPU-minutes.", "A calculation may also rest on runs that weren't added for it."]}}